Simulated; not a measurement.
{"subject": "Segregation of Sn to the Σ7 (21-30)[0001] symmetric tilt boundary of Ru (hcp)", "series": ["Guests at the Σ7 (21-30)[0001] symmetric tilt boundary of Ru (hcp), in which the guest changes", "Sn at the grain boundaries of Ru (hcp), in which the boundary changes", "Sn at the Σ7 (21-30)[0001] symmetric tilt boundary of hcp metals, in which the host changes"], "method": "Plane-wave PAW r²SCAN, at a cutoff of 450 eV, with no spin–orbit coupling, zero-point energy or entropy. The periodic cell has 108 sites and one guest for every 0.61 nm² of the boundary, 8.3 Å from its images. Its size is fixed, and its second boundary, whose atoms are held, is 12.2 Å away. The learned potential PET-MAD proposed forms at the boundary from 31 starts. r²SCAN relaxed 7 of those forms, mostly the likeliest to be lowest. The perfect crystal, in a cell of 96 sites, was searched likewise. The starts had the guest both on sites and in holes, and an atom that it replaces goes to the perfect crystal. A guest beside a vacancy wasn't tried, and a large one may lie lower there. Relaxations ran to 0.015 eV/Å, looser than the program's default, on 6 k-points with a Gaussian smearing of 0.25 eV. Each energy is a single point on 39 k-points, at a smearing of 0.15 eV, with a search for lower electronic states, extrapolated to no smearing. In those the program solves a few k-points and interpolates to the rest, which isn't its default, and the search's trials take a coarser mesh. The other cells' meshes are about as dense. The other methods are such single points on r²SCAN's lowest structures, scaled to their own volume of Ru: PBEsol (360 eV, lengths × 0.9954) and RPBE (360 eV, lengths × 1.0116). Neighbours are an element's atoms up to 1.25 times as far as its nearest. A segregation energy is a form's energy less that of the guest's lowest form in the perfect crystal, so a negative one means that the boundary binds it. Whether the guest would dissolve or precipitate isn't tested.", "known_errors": "In our tests on 14 cases in metals, twice the area moved the lowest segregation energy by 0.04 eV on average (6% of the mean size, and at most 0.20 eV), and the change in the work of separation by 0.05 eV on average (5% of the mean size, and at most 0.39 eV). Harder searches on other potentials found a form over 0.05 eV lower, in the bulk or at the boundary, in none of 40 random cases, and on the faces in 1 of 40.", "lab_check": "This sort missed its lab check, of segregation energies in metals. Differences between guests' enthalpies in one metal were off by 0.43 eV, or 139% of their measured size. The median of three of our higher-energy boundaries stood for a polycrystal. Ours is the lowest site's energy at 0 K, while a measurement is made hot, and averages over many sites.", "clean_boundary": {"method": "r²SCAN", "crystal": "hcp", "sigma": 7, "disorientation_deg": 21.79, "energy_J_m2": 1.841, "excess_volume_A": 0.29, "work_of_separation_J_m2": 5.22, "roomiest_hole_radius_A": 2.02, "roomiest_hole_radius_in_the_bulk_A": 1.89, "repeat_in_coincidence_cells": 1, "found_by": "A search of 1,330 trials on interatomic potentials, ranked by the learned PET-MAD, varied the grains' slide, the boundary's number of atoms and its repeat, at the crystal's composition. r²SCAN relaxed the lowest candidates, and this is the lowest of those that ended soundly, or the simplest that ties with it."}, "in_the_perfect_crystal": [{"form": "in place of Ru", "r²SCAN": {"site_without_the_guest": {"neighbours": "12 Ru at a mean 2.67 Å", "Voronoi_volume_A3": 13.5}, "guest_to_neighbours_A": {"Ru": [2.72, 2.72, 2.72, 2.72, 2.72, 2.72, 2.76, 2.76, 2.76, 2.76, 2.76, 2.77]}, "guest_Voronoi_volume_A3": 14.5, "largest_move_of_the_host_A": 0.08, "guest_Bader_charge_e": 0.64}}], "at_the_boundary": [{"form": "in place of Ru, 1.0 Å from the plane (the roomiest site)", "such_places_per_nm2": 3.28, "r²SCAN": {"site_without_the_guest": {"neighbours": "13 Ru at a mean 2.87 Å", "Voronoi_volume_A3": 16.5}, "guest_off_that_site_A": 0.33, "guest_to_neighbours_A": {"Ru": [2.71, 2.74, 2.76, 2.87, 2.87, 2.93, 2.93, 2.96, 2.96, 3.03, 3.03, 3.26, 3.35]}, "guest_Voronoi_volume_A3": 17.6, "largest_move_of_the_host_A": 0.14, "guest_Bader_charge_e": 0.6, "segregation_energy_eV": -1.57}}, {"form": "in place of Ru, 1.1 Å from the plane", "such_places_per_nm2": 3.28, "r²SCAN": {"site_without_the_guest": {"neighbours": "9 Ru at a mean 2.69 Å", "Voronoi_volume_A3": 15.2}, "guest_to_neighbours_A": {"Ru": [2.55, 2.67, 2.67, 2.72, 2.81, 2.87, 2.87, 3.01, 3.01, 3.04, 3.09]}, "guest_Voronoi_volume_A3": 16.5, "largest_move_of_the_host_A": 0.18, "guest_Bader_charge_e": 0.53, "segregation_energy_eV": -0.91}}, {"form": "in place of Ru, 2.7 Å from the plane", "such_places_per_nm2": 3.28, "r²SCAN": {"site_without_the_guest": {"neighbours": "11 Ru at a mean 2.69 Å", "Voronoi_volume_A3": 14.5}, "guest_to_neighbours_A": {"Ru": [2.69, 2.69, 2.78, 2.78, 2.79, 2.79, 2.79, 2.79, 2.81, 3.0, 3.01, 3.32, 3.32]}, "guest_Voronoi_volume_A3": 16.2, "largest_move_of_the_host_A": 0.22, "guest_Bader_charge_e": 0.61, "segregation_energy_eV": -0.86}}, {"form": "in place of Ru, 2.3 Å from the plane", "such_places_per_nm2": 3.28, "r²SCAN": {"site_without_the_guest": {"neighbours": "11 Ru at a mean 2.68 Å", "Voronoi_volume_A3": 14.2}, "guest_to_neighbours_A": {"Ru": [2.55, 2.67, 2.67, 2.7, 2.85, 2.86, 2.87, 3.03, 3.03, 3.04, 3.04]}, "guest_Voronoi_volume_A3": 16.6, "largest_move_of_the_host_A": 0.81, "guest_Bader_charge_e": 0.53, "segregation_energy_eV": -0.83}}, {"form": "in place of Ru, 0.8 Å from the plane", "such_places_per_nm2": 3.28, "r²SCAN": {"site_without_the_guest": {"neighbours": "12 Ru at a mean 2.73 Å", "Voronoi_volume_A3": 14.3}, "guest_to_neighbours_A": {"Ru": [2.67, 2.67, 2.72, 2.72, 2.72, 2.76, 2.85, 2.85, 2.9, 2.94, 2.96, 3.07]}, "guest_Voronoi_volume_A3": 15.7, "largest_move_of_the_host_A": 0.16, "guest_Bader_charge_e": 0.56, "segregation_energy_eV": -0.7}}, {"form": "in place of Ru, 1.8 Å from the plane (the tightest site)", "such_places_per_nm2": 3.28, "r²SCAN": {"site_without_the_guest": {"neighbours": "11 Ru at a mean 2.64 Å", "Voronoi_volume_A3": 13.3}, "guest_to_neighbours_A": {"Ru": [2.48, 2.58, 2.59, 2.68, 2.68, 2.74, 2.76, 2.76, 2.91, 2.91, 2.93]}, "guest_Voronoi_volume_A3": 14.7, "largest_move_of_the_host_A": 0.22, "guest_Bader_charge_e": 0.62, "segregation_energy_eV": -0.46}}], "lowest_form": {"segregation_energy_eV": {"r²SCAN": -1.57, "PBEsol": -1.64, "RPBE": -1.5}, "agreement": "The methods agree on the sign. In r²SCAN, PBEsol and RPBE the boundary binds the guest. They span 0.14 eV, or 9% of the largest."}, "cohesion": {"method": "The cell is parted at the weakest cut that was found for the clean boundary (others may be as weak) by 13 Å of vacuum, with a dipole correction, and relaxed. The change in the work of separation is the guest's energy on the faces less that in its lowest form at the boundary (Rice and Wang's measure), so a positive one strengthens it and a negative one embrittles it. This is ideal brittle parting, with no plasticity, and it matters only as far as the guest gathers there. r²SCAN relaxed 7 of the potential's forms on the faces. Some places that would also draw an added Ru atom out of the perfect crystal aren't counted for an added guest.", "lab_check": "This sort passed its lab check, of the sign of a guest's effect on cohesion in metals. Most of those measurements are loose, and the size of the change is unchecked.", "doubts": ["Some of these results are doubtful; see the notes after them."], "with_the_guest_in_its_lowest_form_on_or_just_under_either_face": {"form": "in place of Ru, 0.3 Å beyond the outermost plane of a face", "r²SCAN": {"site_without_the_guest": {"neighbours": "7 Ru at a mean 2.62 Å"}, "guest_off_that_site_A": 0.33, "guest_to_neighbours_A": {"Ru": [2.76, 2.76, 2.77, 2.77, 2.82, 2.89, 2.93]}, "largest_move_of_the_host_A": 0.07, "guest_Bader_charge_e": 0.29, "change_in_work_function_eV": 0.01, "segregation_energy_eV": -2.92}, "change_in_work_of_separation_eV_per_guest": {"r²SCAN": -1.35, "PBEsol": -1.53, "RPBE": -1.33}, "at_this_coverage": {"r²SCAN": {"J_m2": -0.35, "percent_of_the_clean_work": -6.8}}, "agreement": "The methods agree on the sign. In r²SCAN, PBEsol and RPBE it lowers the work of separation of the boundary. They span 0.20 eV, or 13% of the largest."}, "with_the_guest_left_where_that_cut_finds_it": {"form": "in place of Ru, 0.4 Å beneath the outermost plane of a face, though open to the vacuum", "r²SCAN": {"site_without_the_guest": {"neighbours": "8 Ru at a mean 2.63 Å"}, "guest_off_that_site_A": 0.51, "guest_to_neighbours_A": {"Ru": [2.72, 2.75, 2.8, 2.8, 2.83, 2.83, 3.09, 3.11]}, "largest_move_of_the_host_A": 0.04, "guest_Bader_charge_e": 0.37, "change_in_work_function_eV": -0.09, "segregation_energy_eV": -2.35}, "change_in_work_of_separation_eV_per_guest": {"r²SCAN": -0.78, "PBEsol": -0.75, "RPBE": -0.69}, "at_this_coverage": {"r²SCAN": {"J_m2": -0.2, "percent_of_the_clean_work": -3.9}}, "agreement": "The methods agree on the sign. In r²SCAN, PBEsol and RPBE it lowers the work of this parting, which isn't the easiest. They span 0.09 eV, or 12% of the largest."}, "notes_on_the_results": {"doubts": ["In r²SCAN, PBEsol and RPBE, on the faces, the cell without the guest is magnetic, which may be an artefact."]}}, "structure": {"about": "The lowest form at the boundary, relaxed in r²SCAN, in Å, from the guest outwards. The boundary is normal to z.", "cell": [[4.262, 7.154, 0.0], [-4.262, 7.154, 0.0], [0.0, 0.0, 24.483]], "atoms": "Sn 0.00 0.00 0.00; Ru 0.00 -2.70 -0.12; Ru 0.00 2.35 1.42; Ru 0.00 2.25 -1.60; Ru 2.17 0.82 1.70; Ru -2.17 0.81 1.70; Ru -2.17 0.70 -1.83; Ru 2.18 0.70 -1.83; Ru -2.17 -1.69 1.10; Ru 2.17 -1.69 1.10; Ru 2.17 -1.65 -1.31; Ru -2.17 -1.65 -1.31; Ru 0.00 0.27 3.25; Ru 0.00 -2.26 2.48; Ru 0.00 0.19 -3.43; Ru 0.00 -2.33 -2.66; Ru -2.13 2.83 -0.10; Ru 2.13 2.83 -0.10; Ru 2.14 -1.22 3.62; Ru -2.14 -1.23 3.62; Ru 0.00 4.43 -0.13; Ru -2.13 -1.32 -3.84; Ru 2.13 -1.32 -3.84; Ru 2.14 3.35 2.63; Ru -2.14 3.36 2.63; Ru -2.14 3.27 -2.80; Ru 2.14 3.27 -2.80; Ru 0.00 2.84 4.09; Ru 0.00 -4.81 1.39; Ru -2.14 1.31 4.37; Ru 2.14 1.31 4.37; Ru 0.00 2.76 -4.27; Ru 0.00 -4.94 -1.52; Ru -2.13 1.24 -4.55; Ru 2.13 1.24 -4.55; Ru 0.00 -1.74 5.07; Ru 0.00 4.88 2.46; Ru 0.00 4.81 -2.68; Ru 0.00 -1.84 -5.27; Ru 0.00 0.80 5.83; Ru 0.00 -4.30 4.09; Ru 0.00 0.71 -6.03; Ru 0.00 -4.38 -4.27; Ru -2.13 -3.28 5.32; Ru 2.13 -3.28 5.32; Ru -2.13 -0.73 6.25; Ru 2.13 -0.73 6.25; Ru 2.13 -3.37 -5.50; Ru -2.13 -3.37 -5.50; Ru 2.13 -0.82 -6.43; Ru -2.13 -0.82 -6.43; Ru 0.00 7.00 0.33; Ru 0.00 5.42 5.07; Ru 0.00 5.32 -5.28; Ru -2.13 1.82 6.99; Ru 2.13 1.82 6.99; Ru 0.00 3.35 6.78; Ru 0.00 -6.86 3.18; Ru 0.00 3.25 -6.97; Ru -2.13 1.72 -7.21; Ru 2.13 1.72 -7.21; Ru 0.00 -6.97 -3.42; Ru 0.00 -3.81 6.77; Ru 0.00 -1.26 7.73; Ru 0.00 -3.90 -6.96; Ru 0.00 -1.33 -7.91; Ru 0.00 1.30 8.43; Ru 0.00 -6.36 5.85; Ru -2.13 -2.78 8.00; Ru 2.13 -2.78 8.00; Ru 0.00 1.20 -8.65; Ru 0.00 -6.44 -6.03; Ru -2.13 -2.87 -8.17; Ru 2.13 -2.87 -8.17; Ru 2.13 -0.21 8.88; Ru -2.13 -0.21 8.88; Ru -2.13 -0.32 -9.11; Ru 2.13 -0.32 -9.11; Ru 0.00 5.90 7.72; Ru 0.00 5.83 -7.91; Ru 0.00 -3.27 9.48; Ru 2.13 2.31 9.58; Ru -2.13 2.31 9.58; Ru 0.00 -3.38 -9.64; Ru 0.00 3.89 9.47; Ru 0.00 -5.85 8.43; Ru -2.13 2.22 -9.81; Ru 2.13 2.22 -9.81; Ru 0.00 3.77 -9.64; Ru 0.00 -5.96 -8.65; Ru 0.00 -0.72 10.50; Ru 0.00 -0.87 -10.60; Ru 0.00 1.64 10.95; Ru 2.13 -2.18 10.75; Ru -2.13 -2.18 10.75; Ru 0.00 1.67 -11.16; Ru -2.13 -2.35 -10.87; Ru 2.13 -2.35 -10.87; Ru -2.13 0.12 -11.94; Ru 2.13 0.11 -11.94; Ru 0.00 -5.51 10.95; Ru 0.00 6.43 10.50; Ru 0.00 6.29 -10.60; Ru 0.00 -5.48 -11.16; Ru 0.00 -2.86 12.15; Ru -2.13 2.70 12.11; Ru 2.13 2.70 12.11; Ru 0.00 4.30 12.15"}, "run_times": ["relaxations with the learned potential PET-MAD, which propose the guest's sites, 3 runs (96 to 108 atoms): 97 to 149 s each on 16 vCPUs (AMD EPYC, Intel Xeon).", "r²SCAN relaxation, 14 runs (96 to 108 atoms): 79 to 535 s each on 8 vCPUs (AMD EPYC).", "r²SCAN single point, with a search for lower electronic states, in the DFT code, 2 runs (96 atoms): 659 to 1,020 s each on 8 vCPUs (AMD EPYC).", "PBEsol stresses of the perfect crystal, for its lattice, in the DFT code (2 atoms): 13 s on 16 vCPUs (AMD EPYC).", "PBEsol single point, with a search for lower electronic states, in the DFT code, 4 runs (96 to 108 atoms): 295 to 620 s each on 8 vCPUs (AMD EPYC).", "RPBE stresses of the perfect crystal, for its lattice, in the DFT code (2 atoms): 13 s on 16 vCPUs (AMD EPYC).", "RPBE single point, with a search for lower electronic states, in the DFT code, 4 runs (96 to 108 atoms): 255 to 599 s each on 8 vCPUs (AMD EPYC).", "r²SCAN single point, with a search for lower electronic states, in the DFT code, 8 runs (108 atoms): 35 to 134 s each on one H200.", "r²SCAN single point, with a search for lower electronic states, in the DFT code, 3 runs (108 atoms): 35 to 126 s each on one H100.", "r²SCAN relaxation, in which at least one calculation stopped for want of memory: 272 s on 8 vCPUs (AMD EPYC).", "r²SCAN relaxation (108 atoms): 410 s on 16 vCPUs (AMD EPYC).", "r²SCAN relaxation, 8 runs (108 to 109 atoms): 24 to 31 s each on one H200.", "PBEsol single point, with a search for lower electronic states, in the DFT code, 3 runs (108 atoms): 49 to 63 s each on one H200.", "RPBE single point, with a search for lower electronic states, in the DFT code (108 atoms): 58 s on one H100.", "RPBE single point, with a search for lower electronic states, in the DFT code, 2 runs (108 atoms): 53 to 57 s each on one H200."]}